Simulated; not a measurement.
{"series": "Diffusion of Br along grain boundaries of Ir (fcc)", "what_changes": "the boundary", "about": "These values are gathered from the members' own records, and the series may have further members that aren't given here. A pair of members is compared in the methods that have both. The methods disagree on it if two put it in opposite orders, each by more than any stated margin, and it's otherwise too close to tell if one is within that margin. Signs are counted likewise. A percentage is null where the mean size is within the margin. Agreement between methods doesn't show that they're right.", "quantities": [{"quantity": "activation energy in the easiest direction, in eV", "methods_and_checks": ["r²SCAN forms and saddles in the DFT code, from a learned potential's search, with the other methods as single points on those structures, scaled to their own lattices. They're at 0 K, with one defect in a small periodic cell. Each activation energy counts from the lowest state in its own cell, so a boundary that binds the mover can have a higher one than the crystal and still carry more. H, B, C, N and O were made to travel only as interstitials. This sort missed its lab check, of activation energies in metals. Differences between guests in one metal were off by 0.41 eV, or 148% of their measured size. Differences between metals' self-diffusion were off by 0.50 eV, or 54% of their measured size. Most guests' measurements are of the triple product, which includes segregation, and were compared with the route's top over the guest in the perfect crystal. The median of three of our higher-energy boundaries stood for a polycrystal. Each was taken in its easiest direction, though a real polycrystal needs the harder ones too."], "members": [{"member": "Σ11 (113)[1-10] symmetric tilt boundary", "r²SCAN": 2.7, "PBEsol": 2.75, "RPBE": 2.49}, {"member": "Σ5 (210)[001] symmetric tilt boundary", "note": "For Br in place of Ir, with one Ir vacancy, at the boundary: in this narrow cell it can travel through its periodic image, by a closed row of displaced atoms or by leaving a part of itself behind, which is no lone defect's route. Such forms, and the hops whose proposed paths do so, were set aside. ", "r²SCAN": 2.58, "PBEsol": 2.45, "RPBE": 2.36}, {"member": "Σ5 (310)[001] symmetric tilt boundary", "r²SCAN": 2.44, "PBEsol": 2.54, "RPBE": 2.28}], "agreement": {"margin": 0.05, "all methods": {"on_each_member's_sign": {"agree": 3, "disagree": 0}, "on_each_pair's_order": {"agree": 2, "disagree": 1}}, "PBEsol against r²SCAN": {"on_each_member's_sign": {"agree": 3, "disagree": 0}, "on_each_pair's_order": {"agree": 2, "disagree": 1}, "mean_difference": 0.00667, "mean_absolute_difference_as_percent_of_the_mean_size": 3.6, "mean_absolute_difference_in_changes_between_members_as_percent_of_their_mean_size": 88.5}, "RPBE against r²SCAN": {"on_each_member's_sign": {"agree": 3, "disagree": 0}, "on_each_pair's_order": {"agree": 3, "disagree": 0}, "mean_difference": -0.197, "mean_absolute_difference_as_percent_of_the_mean_size": 7.6, "mean_absolute_difference_in_changes_between_members_as_percent_of_their_mean_size": 23.1}}}, {"quantity": "segregation energy of the lowest state, in eV (negative where it's bound)", "methods_and_checks": ["r²SCAN forms and saddles in the DFT code, from a learned potential's search, with the other methods as single points on those structures, scaled to their own lattices. They're at 0 K, with one defect in a small periodic cell. Each activation energy counts from the lowest state in its own cell, so a boundary that binds the mover can have a higher one than the crystal and still carry more. H, B, C, N and O were made to travel only as interstitials. This sort missed its lab check, of activation energies in metals. Differences between guests in one metal were off by 0.41 eV, or 148% of their measured size. Differences between metals' self-diffusion were off by 0.50 eV, or 54% of their measured size. Most guests' measurements are of the triple product, which includes segregation, and were compared with the route's top over the guest in the perfect crystal. The median of three of our higher-energy boundaries stood for a polycrystal. Each was taken in its easiest direction, though a real polycrystal needs the harder ones too."], "members": [{"member": "Σ11 (113)[1-10] symmetric tilt boundary", "r²SCAN": -1.42, "PBEsol": -1.03, "RPBE": -1.21}, {"member": "Σ5 (210)[001] symmetric tilt boundary", "note": "For Br in place of Ir, with one Ir vacancy, at the boundary: in this narrow cell it can travel through its periodic image, by a closed row of displaced atoms or by leaving a part of itself behind, which is no lone defect's route. Such forms, and the hops whose proposed paths do so, were set aside. ", "r²SCAN": -2.41, "PBEsol": -1.96, "RPBE": -2.14}, {"member": "Σ5 (310)[001] symmetric tilt boundary", "r²SCAN": -2.41, "PBEsol": -2.19, "RPBE": -2.15}], "agreement": {"margin": 0.05, "all methods": {"on_each_member's_sign": {"agree": 3, "disagree": 0}, "on_each_pair's_order": {"agree": 2, "disagree": 0, "too_close_to_tell": 1}}, "PBEsol against r²SCAN": {"on_each_member's_sign": {"agree": 3, "disagree": 0}, "on_each_pair's_order": {"agree": 2, "disagree": 0, "too_close_to_tell": 1}, "mean_difference": 0.353, "mean_absolute_difference_as_percent_of_the_mean_size": 17.0, "mean_absolute_difference_in_changes_between_members_as_percent_of_their_mean_size": 23.2}, "RPBE against r²SCAN": {"on_each_member's_sign": {"agree": 3, "disagree": 0}, "on_each_pair's_order": {"agree": 2, "disagree": 0, "too_close_to_tell": 1}, "mean_difference": 0.247, "mean_absolute_difference_as_percent_of_the_mean_size": 11.9, "mean_absolute_difference_in_changes_between_members_as_percent_of_their_mean_size": 6.1}}}, {"quantity": "activation energy in the easiest direction less the perfect crystal's, in eV", "methods_and_checks": ["r²SCAN forms and saddles in the DFT code, from a learned potential's search, with the other methods as single points on those structures, scaled to their own lattices. They're at 0 K, with one defect in a small periodic cell. Each activation energy counts from the lowest state in its own cell, so a boundary that binds the mover can have a higher one than the crystal and still carry more. H, B, C, N and O were made to travel only as interstitials. This sort missed its lab check, of activation energies in metals. Differences between guests in one metal were off by 0.41 eV, or 148% of their measured size. Differences between metals' self-diffusion were off by 0.50 eV, or 54% of their measured size. Most guests' measurements are of the triple product, which includes segregation, and were compared with the route's top over the guest in the perfect crystal. The median of three of our higher-energy boundaries stood for a polycrystal. Each was taken in its easiest direction, though a real polycrystal needs the harder ones too."], "members": [{"member": "Σ11 (113)[1-10] symmetric tilt boundary", "r²SCAN": -0.39, "PBEsol": -0.85, "RPBE": -0.49}, {"member": "Σ5 (210)[001] symmetric tilt boundary", "note": "For Br in place of Ir, with one Ir vacancy, at the boundary: in this narrow cell it can travel through its periodic image, by a closed row of displaced atoms or by leaving a part of itself behind, which is no lone defect's route. Such forms, and the hops whose proposed paths do so, were set aside. ", "r²SCAN": -0.52, "PBEsol": -1.15, "RPBE": -0.63}, {"member": "Σ5 (310)[001] symmetric tilt boundary", "r²SCAN": -0.65, "PBEsol": -1.06, "RPBE": -0.71}], "agreement": {"margin": 0.05, "all methods": {"on_each_member's_sign": {"agree": 3, "disagree": 0}, "on_each_pair's_order": {"agree": 2, "disagree": 1}}, "PBEsol against r²SCAN": {"on_each_member's_sign": {"agree": 3, "disagree": 0}, "on_each_pair's_order": {"agree": 2, "disagree": 1}, "mean_difference": -0.5, "mean_absolute_difference_as_percent_of_the_mean_size": 96.2, "mean_absolute_difference_in_changes_between_members_as_percent_of_their_mean_size": 84.6}, "RPBE against r²SCAN": {"on_each_member's_sign": {"agree": 3, "disagree": 0}, "on_each_pair's_order": {"agree": 3, "disagree": 0}, "mean_difference": -0.09, "mean_absolute_difference_as_percent_of_the_mean_size": 17.3, "mean_absolute_difference_in_changes_between_members_as_percent_of_their_mean_size": 19.2}}}, {"quantity": "activation energy of that mover's dilute flux in the easiest direction less the perfect crystal's, in eV (with the segregation energy counted)", "methods_and_checks": ["r²SCAN forms and saddles in the DFT code, from a learned potential's search, with the other methods as single points on those structures, scaled to their own lattices. They're at 0 K, with one defect in a small periodic cell. Each activation energy counts from the lowest state in its own cell, so a boundary that binds the mover can have a higher one than the crystal and still carry more. H, B, C, N and O were made to travel only as interstitials. This sort missed its lab check, of activation energies in metals. Differences between guests in one metal were off by 0.41 eV, or 148% of their measured size. Differences between metals' self-diffusion were off by 0.50 eV, or 54% of their measured size. Most guests' measurements are of the triple product, which includes segregation, and were compared with the route's top over the guest in the perfect crystal. The median of three of our higher-energy boundaries stood for a polycrystal. Each was taken in its easiest direction, though a real polycrystal needs the harder ones too."], "members": [{"member": "Σ11 (113)[1-10] symmetric tilt boundary", "r²SCAN": -1.82, "PBEsol": -1.89, "RPBE": -1.71}, {"member": "Σ5 (210)[001] symmetric tilt boundary", "note": "For Br in place of Ir, with one Ir vacancy, at the boundary: in this narrow cell it can travel through its periodic image, by a closed row of displaced atoms or by leaving a part of itself behind, which is no lone defect's route. Such forms, and the hops whose proposed paths do so, were set aside. ", "r²SCAN": -2.92, "PBEsol": -3.11, "RPBE": -2.76}, {"member": "Σ5 (310)[001] symmetric tilt boundary", "r²SCAN": -3.06, "PBEsol": -3.25, "RPBE": -2.86}], "agreement": {"margin": 0.05, "all methods": {"on_each_member's_sign": {"agree": 3, "disagree": 0}, "on_each_pair's_order": {"agree": 3, "disagree": 0}}, "PBEsol against r²SCAN": {"on_each_member's_sign": {"agree": 3, "disagree": 0}, "on_each_pair's_order": {"agree": 3, "disagree": 0}, "mean_difference": -0.15, "mean_absolute_difference_as_percent_of_the_mean_size": 5.8, "mean_absolute_difference_in_changes_between_members_as_percent_of_their_mean_size": 9.7}, "RPBE against r²SCAN": {"on_each_member's_sign": {"agree": 3, "disagree": 0}, "on_each_pair's_order": {"agree": 3, "disagree": 0}, "mean_difference": 0.157, "mean_absolute_difference_as_percent_of_the_mean_size": 6.0, "mean_absolute_difference_in_changes_between_members_as_percent_of_their_mean_size": 7.3}}}]}